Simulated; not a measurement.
{"formula": "Fr3(SO4)2", "space_group": "C2/m", "property": "effective masses", "method": {"name": "r²SCAN without spin–orbit coupling or phonons, as the bare bands' conductivity masses, averaged over each edge's carriers at 300 K", "program": "The DFT code and BoltzTraP2 26.3.1"}, "notes": ["A carrier's mass is the harmonic mean over directions.", "The distance to the next band is the least at one k-point, among the states within 0.1 eV of the edge.", "A density-of-states mass is that of one band with both spins which would hold as many carriers.", "The moments are held in their order, which a real crystal may have lost at 300 K. Another order, even of nearly the same energy, can halve or double a heavy mass.", "Values are capped at 50 mₑ. A heavier mass is only rough, and the interpolation's noise can make it far too light.", "Coordinates of k are in the reciprocal axes of the conventional cell.", "The remaining notes are on the crystal's structure and ground state.", "Nearly all the compounds of Fr from which the hull is built are copies of like elements' compounds, so a missing competing phase is likelier than usual.", "By the formula's charges, its anions' p bands have holes, which r²SCAN tends to spread too far. A real crystal would probably trap those, on single anions or between two, and so have a wider gap.", "r²SCAN can choose the wrong magnetic order, or give one to a crystal that really has none."], "caution": "Some of these results are doubtful; see the notes after them.", "values": {"electron_mass_mₑ": 14, "electron_masses_by_direction_mₑ": {"at 4° from c": 5.2, "at 4° from the normal to the bc plane": 46, "along b": "over 50"}, "electron_density_of_states_mass_mₑ": 11, "effective_density_of_conduction_states_at_300_K_per_cm3": 9.4e+20, "conduction_bottom_at": "Γ", "distance_to_the_next_conduction_band_of_its_spin_eV": "over 5", "distance_to_the_conduction_bottom_of_the_other_spin_eV": "over 5", "hole_mass_mₑ": 16, "hole_masses_by_direction_mₑ": {"at 16° from [10−1]": 7.5, "along [101]": 19, "along b": "over 50"}, "hole_density_of_states_mass_mₑ": 10, "effective_density_of_valence_states_at_300_K_per_cm3": 8.5e+20, "valence_top_at": "near k = (0.33, 0.02, 0)", "distance_to_the_next_valence_band_of_its_spin_eV": 0.07, "distance_to_the_valence_top_of_the_other_spin_eV": 0.25}, "structure": {"cell": {"a": 11.304, "b": 6.179, "c": 8.709, "beta": 116.24}, "sites": [["Fr", "2a", 0, 0, 0], ["Fr", "4i", 0.2004, 0, 0.6323], ["S", "4i", 0.4344, 0, 0.2301], ["O", "4i", 0.3123, 0, 0.2542], ["O", "4i", 0.388, 0, 0.04], ["O", "8j", -0.0126, 0.3035, 0.6955]], "relaxed_in": "r²SCAN", "starting_structure": "a guess, made by putting other elements into another crystal's structure, with its cell estimated from like compounds, by learned potentials and a fit to DFT's volumes"}, "ground_state": {"method": "r²SCAN", "program": "dft", "energy_above_hull_meV_per_atom": 51, "magnetic_order": "ferromagnetic", "kind_of_order_is_decided_in_this_method": false}, "notes_on_the_results": {"notes": ["The conduction band comes within 0.02 eV of its bottom at a point near k = (0.33, 0.02, 0) too.", "Electrons, whose edge lies at Γ: 5.20 mₑ at 4° from c, 45.9 at 4° from the normal to the bc plane and 220 along b, with a harmonic mean of 13.7. Their band comes within 0.02 eV of that edge at a point near k = (0.33, 0.02, 0), where the gap counts as direct. Their density-of-states mass, that of one band with both spins which would hold as many carriers as all their valleys do, is 11.2 mₑ. At the edge's own wavevector, the next band of its spin lies 5.29 eV higher. Among the states within 0.1 eV of the edge, that vertical distance is no smaller. The other spin's edge lies about 5.26 eV higher.", "Holes, whose edge lies at a point near k = (0.33, 0.02, 0): 7.54 mₑ at 16° from [10−1], 19.1 along [101] and 160 along b, with a harmonic mean of 15.7. Their density-of-states mass, that of one band with both spins which would hold as many carriers as all their valleys do, is 10.4 mₑ. At the edge's own wavevector, the next band of its spin lies 0.19 eV lower. Among the states within 0.1 eV of the edge, that vertical distance falls to about 0.07 eV. The other spin's edge lies about 0.25 eV lower.", "The gap of these bands, 0.26 eV, is well under HSE06's, 0.57, so their edges may be other states than the real ones, or have other shapes.", "The remaining notes are on the crystal's structure and ground state.", "The crystal's relaxation moved far from the starting structure.", "The magnetic order is undecided, since the lowest states are too close to rank with confidence."], "on_the_method": {"known_error": "We have no test on magnets or on bands as narrow as its electrons' and holes', whose masses depend strongly on the functional, and whose real carriers often hop as small polarons."}}, "run_times": {"this_property": ["r²SCAN single point with band energies, 5 runs (13 atoms, 384 k-points, spin-polarised): from 40 s (bands at 200 k-points) to 2.9 min (bands at 320 k-points) on 16 vCPUs, summing to 8.1 min.", "BoltzTraP2, band interpolation and Boltzmann transport (13 atoms, 10 bands, 230 irreducible k-points): 7 s on 4 vCPUs (Intel Xeon).", "Together these used 2.2 vCPU-hours."]}}